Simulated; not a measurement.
{"formula": "SrAlCmO4", "space_group": "I4mm", "property": "altermagnetism and spin splitting", "method": {"name": "r²SCAN", "program": "dft", "known_error": "Its classing of a given order agreed with a second analysis for all 137 antiferromagnets in our tests, so it is as sure as the calculated order and structure."}, "notes": ["In the calculated order, spins are opposed in all of the Cm–Cm pairs at 3.73 Å and in none at 5.28 Å. The real crystal's pattern can be another.", "The values leave out spin–orbit coupling.", "The remaining notes are on the crystal's structure and ground state.", "Nearly all the compounds of Cm from which the hull is built are copies of like elements' compounds, so a missing competing phase is likelier than usual.", "The gap in r²SCAN is typically 20 to 30% too narrow, by our tests.", "With spin–orbit coupling a gap in r²SCAN is usually too narrow, so it needn't be nearer the real one than the gap without.", "r²SCAN can choose the wrong magnetic order, or give one to a crystal that really has none."], "structure": {"cell": {"a": 3.731, "c": 12.317}, "sites": [["Sr", "2a", 0, 0, 0], ["Al", "2a", 0, 0, 0.3595], ["Cm", "2a", 0, 0, 0.7156], ["O", "2a", 0, 0, 0.1955], ["O", "2a", 0, 0, 0.5213], ["O", "4b", 0, 0.5, 0.3496]], "relaxed_in": "r²SCAN", "starting_structure": "a guess, made by putting other elements into another crystal's structure, with its cell estimated from like compounds, by learned potentials and a fit to DFT's volumes"}, "values": {"is_altermagnet": false, "largest_spin_moment_within_a_sphere_μB": 6.45}, "ground_state": {"method": "r²SCAN", "program": "dft", "energy_above_hull_meV_per_atom": 3, "magnetic_order": "antiferromagnetic"}, "notes_on_the_results": {"notes": ["It isn't an altermagnet, since a translation takes one spin's atoms to the other's, which makes the two spins' bands the same at every k-point. None of the orders that were searched is one."]}}